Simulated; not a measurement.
{"title": "Si dissolved in ordered TiAlN₂", "series": ["Guests in ordered TiAlN₂, between the sites", "Guests in ordered TiAlN₂, on the Al site", "Guests in ordered TiAlN₂, on the N site", "Guests in ordered TiAlN₂, on the Ti site", "Si in conducting nitrides, between the sites", "Si in conducting nitrides, on a metal's site", "Si in conducting nitrides, on a non-metal's site"], "method": "Plane-wave PAW DFT in our DFT code, in a neutral periodic cell of the ideal crystal, of fixed size, at 0 K, with no zero-point energy or spin–orbit coupling. The learned potential PET-OMat-S 1.0 proposed starting structures, and gives none of the values. r²SCAN relaxed them with quicker settings: a 2×2×2 k-mesh, a smearing of 0.2 eV, coarser grids, larger cores for a host's late metals, and plane waves that fade out around 390 eV. r²SCAN's energies are single points at those structures, on a 6×6×6 mesh (interpolated from a coarser one) with that cutoff at 510 eV and a search for lower electronic and magnetic states, and are extrapolated from a smearing of 0.1 eV to none. PBEsol, RPBE and optB86b-vdW gave single points on the coarse mesh, with spin only where r²SCAN has moments and with those structures stretched to each one's own lattice, and take r²SCAN's correction for the mesh.", "definitions": "A solution energy is that of putting one guest atom in the crystal, and is positive where that costs energy. The guest comes from diamond-cubic Si. A removed host atom joins its own pure element (hexagonal close-packed Ti; face-centred cubic Al; N₂ gas), so energies for different sites aren't for one equilibrium. A relaxation volume is by how much the defect would swell the crystal at a fixed shape (which the bulk modulus also assumes), from the cell's pressure. The strain energy is roughly what that swelling would take off the solution energy, and hasn't been taken off.", "known_errors": "These solution energies haven't been checked against measurements. In tests, a final mesh 1.6 times as dense moved 9 solution energies by 0.03 eV on average (0.9% of their size, and 0.06 eV at most). Cells of twice the size moved 15 solution energies by 0.05 eV on average (1.4% of their size, and 0.19 eV at most). VASP in our DFT code's place moved 9 solution energies by 0.01 eV on average (0.3% of their size, and 0.03 eV at most).", "doubts": ["Some of these results are doubtful; see the notes after them."], "host": {"name": "ordered TiAlN₂", "structure": "rock salt with its two metals in the γ-LiFeO₂ order, as a model of the random alloy", "space_group": "I4_1/amd (141)", "r²SCAN lattice constants, Å": [4.155, 4.155, 8.316], "r²SCAN bulk modulus, GPa": 278, "supercell": "128 sites, at least 11.75 Å from their images", "formation energy, eV per atom": {"r²SCAN": -1.56, "PBEsol": -1.51, "RPBE": -1.14, "optB86b-vdW": -1.54}, "r²SCAN mean Bader charges, e": {"Ti": 1.85, "Al": 2.54, "N": -2.19}}, "sites": {"on the Ti site": {"solution energy, eV": {"against pure Ti": {"r²SCAN": 3.42, "PBEsol": 2.95, "RPBE": 3.12, "optB86b-vdW": 3.18}}, "agreement": "r²SCAN, PBEsol, RPBE and optB86b-vdW put it from 2.95 to 3.42 eV, a spread of 14% of r²SCAN's value.", "in r²SCAN": {"guest's nearest atoms' distances, Å": {"N": [1.92, 1.92, 1.92, 1.92, 2.04, 2.05]}, "guest's Bader charge, e": 3.11, "guest's Bader volume, Å³": 3.2, "guest's moment, μB": 0.01, "relaxation volume, Å³": -3.5, "those distances in the perfect crystal, Å": {"N": [2.08, 2.08, 2.08, 2.08, 2.18, 2.18]}, "guest's distance from the site, Å": 0.0, "largest move of a host atom, Å": 0.16, "strain energy of the fixed cell, eV": 0.01, "atoms around the guest (x y z from it, Å)": "N 0.00 1.92 -0.07; N 0.00 -1.92 -0.07; N 1.92 0.00 0.08; N -1.92 0.00 0.08; N 0.00 0.00 -2.04; N 0.00 0.00 2.05; Al 0.00 2.04 -2.06; Al 0.00 -2.05 -2.06; Al 2.04 0.00 2.07; Al -2.04 0.00 2.07; Al 2.06 2.06 0.00; Al -2.06 -2.06 0.00; Al -2.06 2.06 0.00; Al 2.06 -2.06 0.00; Ti 2.14 0.00 -2.12; Ti -2.14 0.00 -2.12; Ti 0.00 2.14 2.12; Ti 0.00 -2.14 2.12"}}, "on the Al site": {"solution energy, eV": {"against pure Al": {"r²SCAN": 2.55, "PBEsol": 1.97, "RPBE": 2.24, "optB86b-vdW": 2.29}}, "agreement": "r²SCAN, PBEsol, RPBE and optB86b-vdW put it from 1.97 to 2.55 eV, a spread of 23% of r²SCAN's value.", "in r²SCAN": {"guest's nearest atoms' distances, Å": {"N": [1.89, 1.89, 1.99, 1.99, 1.99, 1.99]}, "guest's Bader charge, e": 3.1, "guest's Bader volume, Å³": 3.2, "guest's moment, μB": 0.0, "relaxation volume, Å³": -1.0, "those distances in the perfect crystal, Å": {"N": [1.98, 1.98, 2.08, 2.08, 2.08, 2.08]}, "guest's distance from the site, Å": 0.0, "largest move of a host atom, Å": 0.09, "strain energy of the fixed cell, eV": 0.0, "atoms around the guest (x y z from it, Å)": "N 0.00 0.00 1.89; N 0.00 0.00 -1.89; N -1.98 0.00 -0.10; N 1.99 0.00 -0.10; N 0.00 1.99 0.10; N 0.00 -1.99 0.10; Al 0.00 2.08 2.08; Al 0.00 -2.08 2.08; Al -2.08 0.00 -2.08; Al 2.08 0.00 -2.08; Ti -2.08 -2.08 0.00; Ti -2.09 2.08 0.00; Ti 2.09 -2.08 0.00; Ti 2.09 2.08 0.00; Ti 0.00 2.10 -2.08; Ti 0.00 -2.10 -2.08; Ti -2.10 0.00 2.08; Ti 2.10 0.00 2.08"}}, "on the N site": {"solution energy, eV": {"against pure N": {"r²SCAN": 8.78, "PBEsol": 8.28, "RPBE": 7.35, "optB86b-vdW": 8.33}}, "agreement": "r²SCAN, PBEsol, RPBE and optB86b-vdW put it from 7.35 to 8.78 eV, a spread of 16% of r²SCAN's value.", "in r²SCAN": {"guest's nearest atoms' distances, Å": {"Al": [2.21, 2.26, 2.26], "Ti": [2.22, 2.22, 2.27]}, "guest's Bader charge, e": -1.92, "guest's Bader volume, Å³": 18.0, "guest's moment, μB": 0.0, "relaxation volume, Å³": 15.5, "those distances in the perfect crystal, Å": {"Al": [1.98, 2.08, 2.08], "Ti": [2.08, 2.08, 2.18]}, "guest's distance from the site, Å": 0.03, "largest move of a host atom, Å": 0.2, "strain energy of the fixed cell, eV": 0.18, "atoms around the guest (x y z from it, Å)": "Al 0.00 0.00 2.21; Ti -2.22 0.00 -0.08; Ti 2.22 0.00 -0.08; Al 0.00 -2.26 -0.09; Al 0.00 2.26 -0.09; Ti 0.00 0.00 -2.27; N 0.00 -2.14 1.96; N 0.00 2.14 1.96; N 0.00 -2.12 -2.10; N 0.00 2.12 -2.10; N -2.14 -2.11 -0.17; N 2.14 -2.11 -0.17; N -2.14 2.12 -0.17; N 2.14 2.12 -0.17; N -2.13 0.00 2.15; N 2.13 0.00 2.15; N -2.10 0.00 -2.27; N 2.10 0.00 -2.27"}}, "added, as an interstitial": {"solution energy, eV": {"r²SCAN": 9.53, "PBEsol": 8.89, "RPBE": 8.58, "optB86b-vdW": 8.91}, "agreement": "r²SCAN, PBEsol, RPBE and optB86b-vdW put it from 8.58 to 9.53 eV, a spread of 10% of r²SCAN's value.", "in r²SCAN": {"form": "The guest lies off the sites, 0.97 Å from the nearest. Empty or shared site: Al (1.0 Å from the guest). An atom of Al (2.1 Å from the guest) lies off the sites, 1.81 Å from an atom of N.", "guest's nearest atoms' distances, Å": {"N": [1.74, 1.76, 1.8], "Al": [2.06]}, "guest's Bader charge, e": 1.57, "guest's Bader volume, Å³": 7.4, "guest's moment, μB": 0.0, "relaxation volume, Å³": 21.5, "atoms around the guest (x y z from it, Å)": "N -0.47 -0.53 1.59; N 1.65 -0.49 -0.36; N -0.48 1.62 -0.62; Al -1.21 -1.19 -1.17; Ti 1.67 1.64 -0.56; Ti -0.55 1.62 1.69; Al 1.70 -0.61 1.67; N 1.55 1.53 1.67; N -0.59 -0.58 -2.75; N -2.82 -0.63 -0.46; N -0.61 -2.84 -0.70; Al -0.55 1.50 -2.64; Ti 1.53 -0.58 -2.63; Ti -2.66 1.52 -0.54; Ti 1.52 -2.67 -0.54; Ti -0.55 -2.67 1.53; Al -2.68 -0.58 1.53; N -2.62 1.49 1.64; N 1.52 1.50 -2.72; N 1.53 -2.64 1.65", "strain energy of the fixed cell, eV": 0.35}}}, "notes_on_the_results": {"doubts": ["With the quicker settings r²SCAN also found a structure 0.71 eV under the lowest interstitial, in which the defect has come apart or disordered the host. It isn't counted."]}, "run_times": ["r²SCAN relaxation of the perfect supercell, in our DFT code (128 atoms): 61 s on 16 vCPUs (AMD EPYC).", "r²SCAN single points at the full cutoff, on the fine mesh with a search for lower electronic states, and on the coarse mesh, in our DFT code, 7 runs (128 to 129 atoms): 960 to 4,164 s each on 16 vCPUs (AMD EPYC, Intel Xeon).", "single points in PBEsol, RPBE, optB86b-vdW, in our DFT code, 5 runs (128 to 129 atoms): 77 to 864 s each on 8 vCPUs (AMD EPYC, Intel Xeon).", "relaxations of a reference crystal or molecule in each functional, in our DFT code, 10 runs (2 to 8 atoms): 4 to 107 s each on 8 vCPUs (AMD EPYC).", "a search for single sites' forms with the learned potential PET-OMat-S 1.0, which only proposes structures, 3 runs (128 atoms): 64 to 79 s each on 4 vCPUs (AMD EPYC).", "r²SCAN relaxations of one site, in our DFT code, 3 runs (128 atoms): 60 to 68 s each on 8 vCPUs (AMD EPYC).", "a search for forms and paths with the learned potential PET-OMat-S 1.0, which only proposes structures (129 atoms): 609 s on 8 vCPUs (AMD EPYC).", "a stretch of the search for the lowest path, which is many r²SCAN relaxations and elastic bands, in our DFT code (129 atoms): 2,413 s on 16 vCPUs (AMD EPYC).", "single points in HSE06, in our DFT code (129 atoms): 52 s on one H200."]}